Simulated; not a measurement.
{"film": "amorphous Sn–Zn oxide (Sn:Zn = 1:1)", "defect": "an oxygen vacancy", "series": "Oxygen vacancies in amorphous Sn–Zn oxide (Sn:Zn = 1:1), from site to site", "method": "Plane-wave PAW DFT in our DFT code, at the one k-point (¼, ¼, ¼) and at the film's own fixed lattice. r²SCAN found the structures, with the middle of a smooth cutoff at 330 eV in the searches and then at 540 eV. HSE06, DD-PBE0 and HISS are single points at those structures, at 510 eV. DD-PBE0 has 1/ε∞ = 0.263 of exact exchange, by the film's calculated ε∞, and HISS is a double range-separated hybrid. An even number of electrons was relaxed without spin, and then tested for a lower magnetic state in r²SCAN, but in the hybrids only at saddles with a narrow gap. \"HSE06, relaxed\" is no single point, but has each structure converged again in HSE06. At each charge DFT relaxed starting structures about the site, and for a full shell that stayed there a learned potential proposed more. The lowest form at the site was taken, which needn't be the lowest in the cell. Where hops were searched, it then settled, step by step, into any lower minimum that it reaches with its electrons kept, either over less than 0.2 eV or, if that minimum is no hop away, by a way no higher than its lowest hop. Values are for the settled form unless they say otherwise. A vacancy lies at that O site of the perfect film which is left over when all O are matched to those by the least movement, so it can move while trapped electrons stay on some of the same metals. An ionised one often settles at another site, and its main level then includes that move. Annealing, which wasn't done, would let an ionised one find lower sites and the glass close up further about it, and so raise its levels. Where no other start held two electrons, some moved metals or an O by 1 to 3 Å to make room for them, and how fast such a form arises is unknown. A hop moves an O or H by over 1.5 Å to another site, or changes what an H is bonded to. It keeps any trapped electrons at every minimum and saddle on its way, and in r²SCAN has a barrier back of at least 0.15 eV. Its barrier is r²SCAN's highest saddle over the start, with no zero-point energy or correction for images. Where it has several, those within 0.1 eV of that one were tested too, and some lower ones, as where its prefactor is large. Its rate adds the waiting time over any of them that lengthens the wait by a quarter or more in some method. An untested one may still be the slowest. A rate is along that one way, and counts no time in any minimum but the start. A hop's end may fall further. A single hop may be undone, so these aren't the activation energies of diffusion. Climbing-image nudged elastic bands (NEBs) ran towards the likeliest neighbouring minima. A saddle was sought at each hump, and any that converged was relaxed down both sides, until saddles, or NEBs with no hump, joined the two ends, or a few rounds had run. The lowest hops found are given, with each sort of end in turn. Rates are from harmonic transition-state theory with quantum modes and no thermal expansion, times Skodje and Truhlar's tunnelling factor for a parabolic barrier. A prefactor is one saddle's rate divided by exp(−barrier/kT), so it includes the zero-point energy, which the barrier leaves out. Every method's rate has r²SCAN's prefactor, in which any other mode within 15 cm⁻¹ of zero counts as 15. The modes are the whole cell's, at the lower cutoff. Structures and charges are r²SCAN's. A metal counts as bonded to O and to H within 2.6 and 2.35 Å for Sn and 2.5 and 2.25 Å for Zn. A bond to O is broken or made if it passes that by 0.15 Å on both sides. Coordinates are in Å from the O, the vacant site, the H or the middle of two H.", "film's_making": "The film is modelled by 6 cubic and periodic cells of 155 atoms, with no surface and no hydrogen of their own. They're fully oxidised (Sn at +4, Zn at +2), so no cation dopes them, and they have no carriers. A learned potential cooled each from a melt, at 30 K/ps from 1,900 to 700 K, at no pressure. Its cations began mixed at random, and cells so small can't show whether they would separate. r²SCAN relaxed the cells to zero pressure, though a cube keeps a shear stress, mostly of 1 to 2 GPa, and aged them: it put a vacancy (neutral, and +2) or a proton at each O, or a hydride beside each metal atom, relaxed, undid that and relaxed again, and kept forms that were over 0.04 eV lower with no O–O or metal–metal bond. A wider search can still find lower ones. A sputtered or ALD film isn't made so, and its structure may differ.", "known_errors": "A random sample of defects was repeated, across some tens of amorphous oxides of In or Sn with various other cations. At the same structures, 55 r²SCAN barriers differed in VASP by 0.04 eV (root mean square; 5% of their mean). Against the RPA at the same structures, 227 barriers differed by 14% of their mean in r²SCAN, 8% in HSE06, 7% in DD-PBE0 and 18% in HISS (root mean squares). On average r²SCAN's were 7% lower, and HISS's 7% higher. The following tests are of the same methods in amorphous In–Ga–Zn oxides, and not in this film. At 34 sites r²SCAN's search was repeated with twice the effort and another seed. Of their 50 lowest barriers, 37 stayed within 0.05 eV. The rest moved by a median of 24%, and three several-fold, mostly as the defect began in another form. At the full cutoff and with opposite finite differences, 12 hops' r²SCAN prefactors moved by 0.08 of a decade (root mean square; 20%), but the harmonic approximation itself wasn't tested. Converged again in cells eight times as large, in r²SCAN at the lower cutoff, 61 barriers moved by 0.10 eV (root mean square; 12% of their mean), and most where the defect rearranges the film widely. Nine more had saddles whose filled level lay over r²SCAN's conduction edge or within 0.3 eV of it, and at least four of those ionised. Even with their electrons kept at the defect, the nine fell by 25% on average (17% in HSE06 at those structures), and two by over 75%. ", "lab_check": "Nothing that this method gives for defects in this film has been checked against measurements. Against six measured amorphous oxides with Sn or Mg, HSE06's gaps were on average 31% too narrow, and HISS's and DD-PBE0's 12 and 15% off (root mean squares). What follows is of the same method in oxides of In, Ga and Zn alone. We found no measured barrier or rate that is known to be this defect's, so these values are unchecked. Models of films' anneals and transistors' drift that were built on like calculations have missed their tests against measurements.", "cell": {"atoms": "Sn31 Zn31 O93", "side_Å": 12.5, "film's_density_g/cm³": 6.2}, "site": "cell 1, site 134 (SnZn3), an O that was chosen at random, apart from its cell's others", "charges": [{"charge": "+2", "start": {"vacant_O_site_in_the_perfect_film,_which_isn't_the_chosen_one": {"its_metals_(and_how_many_O_each_has)": "Zn at 1.91 Å (5 O), Zn at 1.99 Å (4 O), Sn at 2.01 Å (6 O)", "Bader_charge_e": -1.26, "electron's_potential_energy_over_the_mean_at_O_eV": 0.47}}, "search": "17 relaxations at neighbouring places, 63 NEBs and 52 saddles", "hops": [{"hop": "the vacancy moves", "saddles_on_the_way": 1, "at_the_highest": "a rearrangement on the way", "film's_change": {"furthest_move": "O by 1.70 Å", "move_over_0.5_Å": "2 O, 3 Zn and 1 Sn", "bonds_broken": "3 Zn–O", "bonds_made": "1 Sn–O and 3 Zn–O"}, "saddle": {"its_unstable_mode_moves_most": "O", "moving_O's_metals": "Zn at 1.95 Å (4 O), Sn at 1.95 Å (5 O), Zn at 2.48 Å (4 O)", "atoms_within_3.5_Å_of_the_moving_O_xyz": "O 0.00 0.00 0.00; Zn 0.95 -1.64 0.48; Sn -1.02 1.46 0.80; Zn 1.71 0.75 -1.63; Zn -1.80 -1.81 -0.58; O 0.95 -0.68 -2.61; O 0.22 2.93 -0.16; O -1.90 0.17 2.32; O 0.07 -2.88 -0.93; O -2.28 2.09 -0.61; O 2.54 -1.80 -0.68; O 0.71 -2.14 2.34; O -2.08 -2.53 1.22", "imaginary_wavenumber_cm⁻¹": 117}, "end": {"metals_about_the_emptied_site": "SnZn3"}, "end_over_the_start_eV": {"r²SCAN": 0.01, "HSE06": 0.1, "DD-PBE0": 0.1, "HISS": 0.13, "HSE06, relaxed": 0.09}, "barrier_eV": {"r²SCAN": 0.18, "HSE06": 0.25, "DD-PBE0": 0.26, "HISS": 0.31, "HSE06, relaxed": 0.26}, "barrier's_range_across_methods": {"eV": 0.13, "percent_of_their_mean": 52}, "zero-point_change_eV": -0.03, "rates": {"100 °C": {"prefactor_THz": 30.0, "log10_of_the_rate_per_second": {"r²SCAN": 11.1, "HSE06": 10.1, "DD-PBE0": 10.0, "HISS": 9.3, "HSE06, relaxed": 9.9}, "range_in_decades": 1.8}, "250 °C": {"prefactor_THz": 27.0, "log10_of_the_rate_per_second": {"r²SCAN": 11.7, "HSE06": 11.0, "DD-PBE0": 11.0, "HISS": 10.5, "HSE06, relaxed": 10.9}, "range_in_decades": 1.3}, "400 °C": {"prefactor_THz": 26.0, "log10_of_the_rate_per_second": {"r²SCAN": 12.1, "HSE06": 11.5, "DD-PBE0": 11.5, "HISS": 11.1, "HSE06, relaxed": 11.5}, "range_in_decades": 1.0}}}, {"hop": "the vacancy moves", "saddles_on_the_way": 1, "film's_change": {"furthest_move": "O by 1.87 Å", "move_over_0.5_Å": "2 O, 2 Zn and 1 Sn", "bonds_broken": "2 Sn–O and 2 Zn–O", "bonds_made": "2 Sn–O and 3 Zn–O"}, "saddle": {"its_unstable_mode_moves_most": "O", "moving_O's_metals": "Zn at 1.90 Å (3 O), Zn at 1.91 Å (4 O), Zn at 2.34 Å (5 O)", "atoms_within_3.5_Å_of_the_moving_O_xyz": "O 0.00 0.00 0.00; Zn -1.20 0.05 -1.47; Zn 1.27 1.43 0.00; Zn 0.47 -1.23 1.93; Sn 1.14 -2.33 -0.80; O -0.37 -2.65 0.64; O 2.10 -1.58 0.82; O 0.59 0.64 2.69; Sn -1.10 1.67 2.30; O -2.45 -1.43 -1.12; Zn -2.45 -1.81 0.87; O 1.49 2.28 -1.71; O -0.99 1.19 -2.94; O -0.03 3.12 1.20; O -2.45 2.14 0.87; O -0.12 -2.54 -2.36", "imaginary_wavenumber_cm⁻¹": 140}, "end": {"metals_about_the_emptied_site": "SnZn2"}, "end_over_the_start_eV": {"r²SCAN": -0.13, "HSE06": 0.05, "DD-PBE0": 0.08, "HISS": 0.35, "HSE06, relaxed": 0.06}, "barrier_eV": {"r²SCAN": 0.49, "HSE06": 0.62, "DD-PBE0": 0.64, "HISS": 0.81, "HSE06, relaxed": 0.62}, "barrier's_range_across_methods": {"eV": 0.32, "percent_of_their_mean": 50}, "zero-point_change_eV": -0.08, "rates": {"100 °C": {"prefactor_THz": 1000.0, "log10_of_the_rate_per_second": {"r²SCAN": 8.4, "HSE06": 6.6, "DD-PBE0": 6.4, "HISS": 4.0, "HSE06, relaxed": 6.6}, "range_in_decades": 4.3}, "250 °C": {"prefactor_THz": 780.0, "log10_of_the_rate_per_second": {"r²SCAN": 10.2, "HSE06": 8.9, "DD-PBE0": 8.8, "HISS": 7.1, "HSE06, relaxed": 8.9}, "range_in_decades": 3.1}, "400 °C": {"prefactor_THz": 700.0, "log10_of_the_rate_per_second": {"r²SCAN": 11.2, "HSE06": 10.2, "DD-PBE0": 10.1, "HISS": 8.8, "HSE06, relaxed": 10.2}, "range_in_decades": 2.4}}}, {"hop": "the vacancy moves", "saddles_on_the_way": 2, "film's_change": {"furthest_move": "O by 2.28 Å", "move_over_0.5_Å": "3 O and 7 Zn", "bonds_broken": "8 Zn–O", "bonds_made": "1 Sn–O and 5 Zn–O"}, "saddle": {"its_unstable_mode_moves_most": "O", "moving_O's_metals": "Zn at 1.88 Å (3 O), Zn at 1.95 Å (4 O), Zn at 2.29 Å (5 O)", "atoms_within_3.5_Å_of_the_moving_O_xyz": "O 0.00 0.00 0.00; Zn 1.25 -0.59 1.27; Zn -0.02 -1.00 -1.67; Zn -1.00 1.27 1.62; Sn -1.78 1.76 -1.04; O 0.52 0.57 2.67; O -1.52 0.26 -2.33; O -2.79 0.63 0.47; Zn -2.45 -1.28 1.29; O -1.39 2.91 0.60; O -2.60 -2.11 -0.48; Zn 3.07 1.13 -0.85; O 1.76 -1.48 -2.49", "imaginary_wavenumber_cm⁻¹": 54}, "end": {"metals_about_the_emptied_site": "Zn4"}, "end_over_the_start_eV": {"r²SCAN": 0.18, "HSE06": 0.2, "DD-PBE0": 0.2, "HISS": 0.14, "HSE06, relaxed": 0.2}, "barrier_eV": {"r²SCAN": 0.68, "HSE06": 0.74, "DD-PBE0": 0.74, "HISS": 0.73, "HSE06, relaxed": 0.75}, "barrier's_range_across_methods": {"eV": 0.07, "percent_of_their_mean": 9}, "zero-point_change_eV": -0.02, "rates": {"100 °C": {"prefactor_THz": 88.0, "log10_of_the_rate_per_second": {"r²SCAN": 4.8, "HSE06": 3.9, "DD-PBE0": 3.9, "HISS": 4.1, "HSE06, relaxed": 3.9}, "range_in_decades": 0.9}, "250 °C": {"prefactor_THz": 90.0, "log10_of_the_rate_per_second": {"r²SCAN": 7.4, "HSE06": 6.8, "DD-PBE0": 6.8, "HISS": 6.9, "HSE06, relaxed": 6.8}, "range_in_decades": 0.6}, "400 °C": {"prefactor_THz": 91.0, "log10_of_the_rate_per_second": {"r²SCAN": 8.9, "HSE06": 8.4, "DD-PBE0": 8.4, "HISS": 8.5, "HSE06, relaxed": 8.4}, "range_in_decades": 0.5}}}], "notes": ["It also shifts to and from a neighbouring place, over less than 0.2 eV and with too low a barrier back to count as a hop."]}, {"charge": "0", "start": {"vacant_O_site_in_the_perfect_film": {"its_metals_(and_how_many_O_each_has)": "Zn at 1.91 Å (4 O), Zn at 2.08 Å (4 O), Sn at 2.13 Å (6 O), Zn at 2.14 Å (5 O)", "Bader_charge_e": -1.29, "electron's_potential_energy_over_the_mean_at_O_eV": 0.16}, "trapped_electrons": {"of_the_highest_filled_level": "Sn with 4 O has 25% (and gains 0.95 e), Zn with 4 O has 8% (and gains 0.13 e)", "closest_of_those_metals": "Sn–Zn at 2.69 Å, against 2.76 in the perfect film"}}, "search": "11 relaxations at neighbouring places, 13 NEBs and 15 saddles", "ionising": "It can give electrons to the conduction band. In r²SCAN the lowest such way found has its top 0.50 eV over the start. That is only an upper bound, and has no rate, since the band lies well over its true edge at this k-point.", "hops": "None with a converged saddle and its electrons trapped all the way was found within about 3.5 eV, which doesn't show that there is none.", "notes": ["The search went on past any minimum in which its electrons stayed on the same two metals, or in the same lone pair of a Sn, Sb or Ge, and counted that as its own site."]}], "note_on_the_runs": "A run of rough relaxations has up to four, with the time of all and the steps of the longest.", "run_times": ["rough r²SCAN relaxations of a search, in our DFT code, 9 runs (154 atoms): 402 to 1,011 s each on 4 vCPUs (AMD EPYC, Intel Xeon).", "rough r²SCAN bands, with their saddles and descents, in our DFT code, 76 runs (154 atoms): 157 to 4,533 s each on 4 vCPUs (AMD EPYC, Intel Xeon).", "r²SCAN saddle search and single point, in our DFT code, 4 runs (154 atoms): 185 to 274 s each on 8 vCPUs (AMD EPYC).", "single points in HSE06, DD-PBE0, HISS, with the search for lower states, in our DFT code, 6 runs (154 atoms): 38 to 78 s each on one H100.", "HSE06 saddle search and single point, in our DFT code, 3 runs (154 atoms): 29 to 37 s each on one H100.", "r²SCAN relaxation and single point, in our DFT code, 3 runs (154 atoms): 162 to 570 s each on 8 vCPUs (AMD EPYC, Intel Xeon).", "HSE06 relaxation and single point, in our DFT code, 3 runs (154 atoms): 21 to 22 s each on one H100.", "the whole cell's rough r²SCAN force constants, by finite differences, in our DFT code, 4 runs (154 atoms): 136 to 166 s each on one H100."]}